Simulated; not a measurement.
{"formula": "Sr2In7Si", "space_group": "P-4m2", "property": "plasma frequency and Fermi velocity", "method": {"name": "r²SCAN", "program": "The DFT code and BoltzTraP2 26.3.1", "known_error": "In our tests on 28 metals, its plasma frequencies missed the measured ones by 13% in the median and were mostly too high, most of all in the magnets Fe and FeSn, at 1.7 and 2.6 times the measured."}, "notes": ["BoltzTraP2 interpolated the bands from 8397 irreducible k-points. The sums over the Fermi surface are at 300 K, without spin–orbit coupling. The plasma frequency is Drude's, unscreened. All electrons are taken to have one mean free path λ, which isn't calculated. Correlations that make electrons heavier are left out."], "values": {"plasma_frequency_eV": 4.07, "rms_fermi_velocity_1e5_m_per_s": 8.32, "resistivity_times_mean_free_path_1e-16_ohm_m2": 27.7, "lowest_plasma_frequency_eV": 1.45, "highest_plasma_frequency_eV": 4.87, "resistivity_times_mean_free_path_along_best_axis_1e-16_ohm_m2": 19.8, "resistivity_times_mean_free_path_along_worst_axis_1e-16_ohm_m2": 143}, "structure": {"cell": {"a": 4.932, "c": 11.654}, "sites": [["Sr", "2g", 0, 0.5, 0.2642], ["In", "1a", 0, 0, 0], ["In", "1b", 0.5, 0.5, 0], ["In", "1c", 0.5, 0.5, 0.5], ["In", "2g", 0, 0.5, 0.622], ["In", "2g", 0, 0.5, 0.8613], ["Si", "1d", 0, 0, 0.5]], "relaxed_in": "r²SCAN", "starting_structure": "a guess, made by putting other elements into a known structure and scaling its cell"}, "ground_state": {"method": "r²SCAN", "program": "dft", "energy_above_hull_meV_per_atom": 91, "magnetic_order": "none"}, "notes_on_the_results": {"notes": ["The plasma frequency is 4.87 eV in the ab plane and 1.45 along c, with a root mean square of 4.07. On their own k-mesh, these sums have 0.26 states per eV and atom at the Fermi level.", "The resistivity times λ is 19.8 × 10⁻¹⁶ Ω m² in the ab plane and 143 along c, with a harmonic mean of 27.7."]}, "run_times": {"this_property": ["r²SCAN single point with band energies (10 atoms, 192 k-points, bands at 40 k-points): 25 s on 4 vCPUs (Intel Xeon).", "r²SCAN single point with band energies, 16 runs (10 atoms, 192 k-points): from 15 s (bands at 84 k-points) to 2.0 min (bands at 2,099 k-points) on 16 vCPUs (AMD EPYC), summing to 13 min.", "BoltzTraP2, band interpolation and Boltzmann transport, 5 runs (10 atoms): from 5 s (7 bands, 40 irreducible k-points) to 14 s (7 bands, 1,176 irreducible k-points) on 4 vCPUs (Intel Xeon), summing to 44 s.", "BoltzTraP2, band interpolation and Boltzmann transport, 2 runs (10 atoms, 7 bands): 62 s (3,200 irreducible k-points) and 6.0 min (8,397 irreducible k-points) on 32 vCPUs (AMD EPYC).", "Together these used 7.3 vCPU-hours."]}}